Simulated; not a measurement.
{"reaction": "SiI3OCH3 + HI → SiI4 + CH3OH", "what": "Protolysis in the gas: the I of HI takes the place of CH3O on Si, and that leaves with its H.", "about": "One reaction of two uncharged molecules in the gas. The first is a precursor for atomic layer or chemical vapour deposition, a fragment of one or the product of its earlier exchanges, and the other a co-reactant, etchant, by-product or radical that it may meet. Such reactions run where doses overlap, and are only analogues of those on a surface. The reaction was listed by rule, so the same pair may react faster in another way, and its molecules may never have been made. Each is taken as a monomer, though some, such as BH3 and many of Al's, dimerise. Formulas show which atoms are joined, and no multiple bonds.", "method": {"program": "PySCF 2.15.1, in Gaussian basis sets with density fitting. Elements beyond Kr have scalar-relativistic core potentials, and lighter ones no relativity.", "search": "The learned potential OrbMol-v2 searched each molecule's shapes, conformers and spins. It sought the path from random guesses with the bonds half made, and by drawing the free molecules together, and followed each saddle down on both sides. Isomers of one complex are taken to interconvert freely.", "structures": "The lowest few forms of each molecule and the lowest path's saddles were relaxed in ωB97X-D3(BJ), in def2-TZVP with def2-SVP on C and H. So were that path's intermediates, and the reactants' complex and the deepest one where the potential binds them by over 34 kJ/mol, in one whole spin. That functional also gave the harmonic vibrations (by finite differences), the dipoles, the Mayer bond orders and the Hirshfeld charges, whose free atoms are spherical, spin-restricted Hartree–Fock ones.", "energies": "Single points on those structures in def2-TZVPD, with no counterpoise correction. ωB97M-V is the main method, and each molecule has the spin that is lowest in it. Open shells are unrestricted, and so is a singlet saddle, pair's complex or molecule with a partly filled d shell, where ωB97X-D3(BJ) finds that lower. Those states were tested for stability only in that functional, from which the others start. The d⁰ molecules of Cr, Ru and Os were tested too, unless a doubt says otherwise, but are taken as open shells only where all four functionals prefer that by 8 kJ/mol or more, since exact exchange favours it. Other singlet molecules are restricted and untested. r²SCAN has no exact exchange, and usually puts barriers too low. Spin–orbit coupling is left out, but for the levels of free O, OH and halogen atoms, which are from separate first-order PBE0 runs in our DFT code.", "CCSD(T)": "On restricted Hartree–Fock orbitals with a frozen core, in def2-TZVPP, plus MP2's change on going to def2-QZVPP. It isn't extrapolated to a complete basis. Transition metals' outer s and p shells, and the d shells of Ga to Br and In to I, are correlated in these valence bases with no counterpoise correction, which overbinds their saddles and complexes (by up to 26 kJ/mol, or 39%, in a few tests in MP2).", "thermal_terms": "Ideal gases at 1 bar, of rigid rotors with unscaled harmonic vibrations, each in one conformer. The entropy of modes under about 100 cm⁻¹ is damped by Grimme's formula. All the methods share these terms.", "rates": "Transition-state theory from the free reactants over each saddle, with Eckart's tunnelling. That is in series with their meeting, as hard spheres 5 Å across, and with the products' parting, by detailed balance with such a meeting (or for a single product, with its falling apart at kT/h). They're forward rates, in the limit of high pressure, with any complex in a steady state. An error of 10 kJ/mol changes one eightfold at 300 °C. The shared entropies' error can be tenfold too, and isn't in the spread."}, "known_errors": ["Against measurements on small molecules, ωB97M-V missed three of our five marks. Its reaction enthalpies are off by 7 kJ/mol on average (8%) in 27 cases with no transition metal, which passed, and by 20 (24%) in 14 with one, which missed. Its 16 rates of abstraction are off threefold on average, which passed. Its 12 other rates are off twentyfold, and their changes between like cases by 106%, which missed. The worst are its only two of transition metals: Ti(NMe2)4 with NH3 is ten million times too slow, for no known reason, and Fe(CO)4 with H2, which changes spin, 20,000 times too fast. Its 20 activation energies are off by 7 kJ/mol (42%), which missed. In that order CCSD(T), which lacks that Ti case, is off by 6%, 16%, elevenfold, eightfold and 21%. Four more cases have no calculated rate. Nearly all the rates are of silanes and germanes, and none is of Mo, W, Ru, Rh or Ir, nor of an exchange between centres, a silylation, an addition to an oxo or a transfer of O.", "In 47 random cases with a rate, most of them small, a separate search from other random starts gave one over ten times higher in 1 (2%), by 300,000 times, and over ten times lower in 2.", "DFT refines only the potential's lowest saddle for a stage, unless that fails. "], "molecules": {"SiI3OCH3": {"spin": "singlet", "reacting_bonds": ["Si–O 1.62 Å, order 1.32"], "charges_e": ["Si +0.27"], "dipole_D": 1.62, "symmetry_number": 1}, "HI": {"spin": "singlet", "reacting_bonds": ["H–I 1.61 Å, order 0.99"], "dipole_D": 0.51, "symmetry_number": 1}, "SiI4": {"spin": "singlet", "reacting_bonds": ["Si–I 2.40 Å, order 1.23"], "charges_e": ["Si +0.15"], "dipole_D": 0.0, "symmetry_number": 12}, "CH3OH": {"spin": "singlet", "reacting_bonds": ["H–O 0.96 Å, order 0.98"], "dipole_D": 1.78, "symmetry_number": 1}}, "reaction_enthalpy_at_298_K_kJ_mol": {"ωB97M-V": 43.7, "PW6B95-D3(BJ)": 33.4, "PBE0-D3(BJ)": 28.6, "r²SCAN-D4": 41.9, "CCSD(T)": 40.6, "range": "15.1 kJ/mol, 40% of their mean size", "signs": "agree"}, "of_which_zero_point_kJ_mol": 10.2, "reaction_entropy_at_298_K_J_mol_K": -3.6, "ωB97M-V_reaction_free_energy_at_1_bar_kJ_mol": {"100 °C": 45.1, "200 °C": 45.7, "300 °C": 46.4, "400 °C": 47.3}, "paths": [{"whole_spin": "singlet", "tries": 192, "path": "The lowest found. A lower one may exist.", "stages": [{"saddle_between": "the reactants' complex and the products' complex, by descents in DFT", "imaginary_mode_cm-1": "107i", "enthalpy_over_the_free_reactants_at_298_K_kJ_mol": {"ωB97M-V": 100.4, "PW6B95-D3(BJ)": 93.6, "PBE0-D3(BJ)": 85.3, "r²SCAN-D4": 97.3, "CCSD(T)": 100.3, "range": "15.1 kJ/mol, 16% of their mean size", "signs": "agree"}, "of_which_zero_point_kJ_mol": 12.8, "entropy_at_298_K_J_mol_K": -162.1, "parting": ["Si–O 1.80 Å, order 0.82", "H–I 2.11 Å, order 0.34"], "forming": ["Si–I 2.99 Å, order 0.50", "H–O 1.04 Å, order 0.70"], "charge_on_the_first_reactants_atoms_e": 0.19, "structure_Å": "C 0.00 0.00 0.00; H 0.23 0.66 -0.84; H 0.57 -0.94 -0.07; H 0.17 0.50 0.96; O -1.41 -0.36 -0.11; Si -2.69 0.90 -0.26; I -2.32 2.91 0.98; I -1.93 1.62 -2.50; I -4.89 0.13 -0.81; I -3.06 -0.49 2.37; H -1.72 -0.82 0.77"}]}], "rates": {"°C": [100, 200, 300, 400], "log10_rate_constant_cm3_per_molecule_and_s": {"ωB97M-V": [-29.0, -25.9, -23.9, -22.4], "PW6B95-D3(BJ)": [-28.0, -25.1, -23.2, -21.9], "PBE0-D3(BJ)": [-26.9, -24.2, -22.5, -21.2], "r²SCAN-D4": [-28.6, -25.5, -23.6, -22.2], "CCSD(T)": [-29.0, -25.9, -23.8, -22.4], "range": [2.1, 1.7, 1.4, 1.2]}, "ωB97M-V_log10_chance_per_collision": [-19.3, -16.3, -14.3, -12.9], "ωB97M-V_limited_at_300_°C_by": "a saddle", "ωB97M-V_tunnelling_factor_at_the_highest_saddle": [1.0, 1.0, 1.0, 1.0]}, "run_times": ["search over shapes, conformers and spins, with the learned potential OrbMol-v2, 4 runs (2 to 9 atoms): 7 to 16 s each on 4 vCPUs (AMD EPYC, Intel Xeon).", "ωB97X-D3(BJ) relaxations and vibrations, and single points in four functionals, in PySCF, 2 runs (5 to 9 atoms): 327 to 638 s each on 8 vCPUs (AMD EPYC).", "ωB97X-D3(BJ) relaxations and vibrations, and single points in four functionals, in PySCF, 2 runs (2 to 6 atoms): 11 to 31 s each on 4 vCPUs (AMD EPYC).", "search for a reaction's path, with the learned potential OrbMol-v2, 2 runs (11 atoms): 305 to 417 s each on 16 vCPUs (AMD EPYC).", "ωB97X-D3(BJ) saddle search and vibrations, and single points in four functionals, in PySCF (11 atoms): 2,617 s on 8 vCPUs (AMD EPYC).", "CCSD(T) in a triple-zeta basis, and MP2 in that and a quadruple-zeta one, in PySCF (11 atoms): 3,492 s on 32 vCPUs (Intel Xeon).", "CCSD(T) in a triple-zeta basis, and MP2 in that and a quadruple-zeta one, in PySCF, 2 runs (5 to 9 atoms): 1,017 to 1,403 s each on 16 vCPUs (AMD EPYC).", "CCSD(T) in a triple-zeta basis, and MP2 in that and a quadruple-zeta one, in PySCF, 2 runs (2 to 6 atoms): 5 to 21 s each on 4 vCPUs (AMD EPYC)."]}